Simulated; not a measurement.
{"material": "I4/mmm Sr₄As₂O(001) on P-4m2 InGaP₂(001) [zincblende (100)]", "family": "junctions of semiconductors and insulators", "design": {"substrate": "InGaP2", "film": "Sr4As2O", "fit": 1}, "method": "One abrupt interface between two stoichiometric slabs in vacuum, at 0 K, with the film strained to the substrate. Indices are on the axes of each space group's standard setting. Each crystal was relaxed beforehand in r²SCAN+rVV10 in VASP. The learned potential PET-MAD ranked its faces and endings, and with D3 chose the arrangement, and but for magnetic metals and some other magnets set the film's thinning and inner displacements and each slab's far face, which DFT holds as they are. r²SCAN+rVV10 in our DFT code (PAW, 480 eV, dipole correction) relaxed up to 6 Å on each side of the interface, and the same atoms of each slab alone, for up to three pairs of endings. The values are those of the pair with the highest work of separation less the cost of its two cuts, which is the potential's less what the bare slabs gain in DFT. Band edges are those of the unstrained bulk crystals in HSE06, plus any spin–orbit shift from r²SCAN in VASP, lined up by the atoms' potentials in each slab's middle, and followed to the interface along any field there.", "check_against_measurements": {"summary": "The valence offsets were compared with published measurements on 103 pairs, whatever face was measured, and the conduction offsets on 40, many of them derived from measured gaps. They were 0.91 and 0.93 eV off (root mean square). Half of the valence offsets were within 0.38 eV, but 19 missed by over 1 eV, and the worst by 3.9 eV. Sorted afterwards, those with a face that is said to be made neutral by a partly filled plane, or with a warning of a field, did no better than predicting no change, and those with a gap of over 6 eV were about 1.2 eV off. The work and the dipole are unchecked. About a fifth of the library was added after this comparison: most of its magnets, ordered alloys and semimetals, every crystal of over 24 atoms, and those with Pr, Nd or a noble gas.", "properties": {"valence offset": {"bar": "missed, with a mean error in a change of 0.92 eV, against a bar of 0.35 and 1.76 for predicting no change", "least_change_taken_as_resolved": "0.95 eV"}, "conduction offset": {"bar": "missed, with a mean error in a change of 0.70 eV, against a bar of 0.35 and 1.42 for predicting no change", "least_change_taken_as_resolved": "0.95 eV"}}}, "warnings": ["Under this face, InGaP₂'s ordered cell has planes with unlike shares of In and Ga, where a random alloy's are alike. So its bare levels and the values belong to this ordering and ending, and needn't be the alloy's.", "InGaP₂ is a small ordered cell, which stands for a crystal whose mixed atoms are usually disordered. Its gap and band edges may differ from a random one's by a few tenths of an eV.", "Nothing tests how far the two crystals would react in time, or whether this interface could be grown. Other faces, endings or oxygen contents can give very different values."], "caution": "Some of these results are doubtful; see the notes after them.", "substrate": {"formula": "InGaP2", "space_group": "P-4m2", "lattice_lengths_A": [3.985, 3.985, 5.709], "face": "(001)", "cells_in_the_ending": 2, "outer_planes_before_relaxing": "Ga, P₂ at 1.3 Å, In₂ at 2.9 Å", "on_the_relaxed_bare_face": "each element's outermost atom lies at a depth of 0.0 Å for Ga, 0.1 Å for P and 1.7 Å for In", "hse06_gap_eV": 1.78, "r2scan_rvv10_gap_without_spin_orbit_coupling_eV": 1.39, "spin_orbit_coupling_included": true, "bare_ionisation_energy_eV": 5.33, "bare_electron_affinity_eV": 3.55}, "film": {"formula": "Sr4As2O", "space_group": "I4/mmm", "lattice_lengths_A": [4.839, 4.839, 16.302], "face": "(001)", "cells_in_the_ending": 1, "outer_planes_before_relaxing": "Sr, As at 0.6 Å, Sr₂O at 2.8 Å", "on_the_relaxed_bare_face": "each element's outermost atom lies at a depth of 0.0 Å for Sr, 0.5 Å for As and 2.5 Å for O", "note": "The lattice lengths are the unstrained crystal's, and the bare levels the strained film's.", "hse06_gap_eV": 1.75, "r2scan_rvv10_gap_without_spin_orbit_coupling_eV": 1.52, "spin_orbit_coupling_included": true, "bare_ionisation_energy_eV": 3.96, "bare_electron_affinity_eV": 2.21}, "fit": "5 cells of Sr₄As₂O(001) on 8 of InGaP₂(001), with [120] along [110], in 127.0 Å² and 233 atoms; the film is strained by +4.2% and +4.2% in the plane and −1.8% along its normal", "values": {"valence_offset_eV": -0.23, "conduction_offset_eV": -0.26, "work_of_separation_J_per_m2": 1.1, "shortest_distance_across_A": 2.42, "interface_dipole_eV": -1.61, "alignment": "staggered (type II), with the lower conduction edge in Sr₄As₂O and the higher valence edge in InGaP₂"}, "standard_errors": {}, "definitions": {"valence_offset_eV": "The film's valence edge less the substrate's.", "conduction_offset_eV": "The film's conduction edge less the substrate's.", "work_of_separation_J_per_m2": "The energy to part the interface into two relaxed slabs, with the film still strained.", "shortest_distance_across_A": "The shortest distance between an atom of the substrate and one of the film.", "interface_dipole_eV": "How far joining raises the film's levels against the substrate's, from where a common vacuum level puts them."}, "search": ["the learned potential PET-MAD, with D3's dispersion, relaxed 32 placings of 2 pairs of endings, and has a work of separation of 1.17 J/m² for this one", "InGaP₂(001) is made neutral by a partly filled outer plane, and ends, before relaxing and in 2 cells of its face, in Ga, P₂ at 1.3 Å, In₂ at 2.9 Å", "Sr₄As₂O ends, before relaxing and in one cell of its face, in Sr, As at 0.6 Å, Sr₂O at 2.8 Å", "InGaP₂'s indices are on its ordered cell's axes, and its (001) is the (100) face of its parent zincblende"], "other_endings": ["in the same DFT with InGaP₂ ending in In, P₂ at 1.5 Å, Ga₂ at 2.9 Å, which ranks 0.06 J/m² behind: valence offset −0.40 eV, conduction offset −0.44 eV, dipole −1.33 eV and work of separation 1.10 J/m², with a bare ionisation energy of 4.88 eV for InGaP₂ and As–In nearest across (its joined cell's furthest atom, of Sr, moved 1.18 Å; less sure, for the start of a reaction or of mixing)"], "bonding": "shortest distance across 2.42 Å (As–Ga, the film's atom first); contacts within 1.17 times their covalent radii and 0.7 Å of both atoms' shortest: As–Ga 3.1 per nm² at 2.42–2.45 Å, Sr–P 7.9 per nm² at 2.94–3.07 Å", "structure": {"cell_A": [[7.969, 7.969, 0.0], [-7.969, 7.969, 0.0], [0.0, 0.0, 57.6]], "symbols": "Ga P P In In P P Ga Ga P P In In P P Ga Ga P P In In P P Ga Ga P P In In P P Ga Ga P P In In P P Ga Ga P P In In P P Ga Ga P P In In P P Ga Ga P P In In P P Ga Ga P P In In P P Ga Ga P P In In P P Ga Ga P P In In P P Ga Ga P P In In P P Ga Ga P P In In P P Ga Ga P P In In P P Ga Ga P P In In P P Ga Ga P P In In P P Ga Sr As Sr Sr O As Sr Sr As Sr Sr O As Sr Sr As Sr Sr O As Sr Sr As Sr Sr O As Sr Sr As Sr Sr O As Sr Sr As Sr Sr O As Sr Sr As Sr Sr O As Sr Sr As Sr Sr O As Sr Sr As Sr Sr O As Sr Sr As Sr Sr O As Sr Sr As Sr Sr O As Sr Sr As Sr Sr O As Sr Sr As Sr Sr O As Sr Sr As Sr Sr O As Sr Sr As Sr Sr O As Sr", "substrate_atoms": 128, "positions_from_the_learned_potential_A": [[-1.99, 5.98, 6.55], [1.99, 4.18, 6.63], [-1.99, 3.79, 6.63], [-0.0, 15.94, 8.27], [-0.0, 3.98, 8.27], [0.0, 5.97, 9.83], [-0.0, 1.99, 9.83], [-1.99, 5.98, 11.13], [-1.99, 1.99, 11.13], [1.99, 3.98, 12.44], [-1.99, 3.98, 12.44], [0.0, 0.0, 13.98], [0.0, 3.98, 13.98], [0.0, 5.98, 15.53], [0.0, 1.99, 15.53], [-1.99, 5.98, 16.84], [-1.99, 1.99, 16.84], [1.99, 3.98, 18.14], [-1.99, 3.98, 18.14], [0.0, 0.0, 19.69], [0.0, 3.98, 19.69], [0.0, 5.98, 21.24], [0.0, 1.99, 21.24], [-1.99, 5.98, 22.55], [-1.99, 1.99, 22.55], [1.97, 3.96, 23.88], [-1.99, 4.01, 23.89], [-0.01, 0.14, 25.38], [0.01, 4.17, 25.48], [0.17, 6.2, 27.12], [-0.23, 2.16, 27.07], [-2.4, 2.52, 27.91], [-5.98, 9.96, 6.55], [-1.99, 8.16, 6.63], [-5.98, 7.78, 6.63], [3.98, 11.95, 8.27], [-3.99, 7.97, 8.27], [-3.98, 9.96, 9.83], [-3.99, 5.97, 9.83], [1.99, 1.99, 11.13], [-5.98, 5.98, 11.13], [-1.99, 7.97, 12.44], [-5.98, 7.97, 12.44], [-3.98, 3.98, 13.98], [-3.98, 7.97, 13.98], [-3.98, 9.96, 15.53], [-3.98, 5.98, 15.53], [1.99, 1.99, 16.84], [-5.98, 5.98, 16.84], [-1.99, 7.97, 18.14], [-5.98, 7.97, 18.14], [-3.98, 3.98, 19.69], [-3.98, 7.97, 19.69], [-3.98, 9.96, 21.24], [-3.98, 5.98, 21.24], [1.99, 1.99, 22.55], [-5.98, 5.98, 22.55], [-1.99, 7.94, 23.89], [-5.95, 7.99, 23.88], [3.9, 11.86, 25.37], [-3.99, 7.77, 25.48], [-3.76, 9.8, 27.06], [-4.15, 5.75, 27.12], [1.6, 13.54, 27.89], [1.99, 9.96, 6.55], [5.98, 8.16, 6.63], [1.99, 7.78, 6.63], [-3.99, 11.95, 8.27], [3.98, 7.97, 8.27], [3.99, 9.96, 9.83], [3.98, 5.97, 9.83], [1.99, 9.96, 11.13], [1.99, 5.98, 11.13], [5.98, 7.97, 12.44], [1.99, 7.97, 12.44], [3.98, 3.98, 13.98], [3.98, 7.97, 13.98], [3.98, 9.96, 15.53], [3.98, 5.98, 15.53], [1.99, 9.96, 16.84], [1.99, 5.98, 16.84], [5.98, 7.97, 18.14], [1.99, 7.97, 18.14], [3.98, 3.98, 19.69], [3.98, 7.97, 19.69], [3.98, 9.96, 21.24], [3.98, 5.98, 21.24], [1.99, 9.96, 22.55], [1.99, 5.98, 22.55], [6.02, 7.99, 23.79], [2.05, 7.96, 23.82], [-3.97, 11.82, 25.38], [4.07, 7.9, 25.35], [3.65, 9.84, 26.92], [4.35, 5.85, 26.87], [2.39, 6.37, 27.89], [-1.99, 13.95, 6.55], [1.99, 12.15, 6.63], [-1.99, 11.76, 6.63], [-0.0, 7.97, 8.27], [-0.0, 11.95, 8.27], [0.0, 13.94, 9.83], [-0.0, 9.96, 9.83], [5.98, 5.98, 11.13], [-1.99, 9.96, 11.13], [1.99, 11.95, 12.44], [-1.99, 11.95, 12.44], [0.0, 7.97, 13.98], [0.0, 11.95, 13.98], [-0.0, 13.95, 15.53], [-0.0, 9.96, 15.53], [5.98, 5.98, 16.84], [-1.99, 9.96, 16.84], [1.99, 11.95, 18.14], [-1.99, 11.95, 18.14], [0.0, 7.97, 19.69], [0.0, 11.95, 19.69], [-0.0, 13.95, 21.24], [-0.0, 9.96, 21.24], [5.98, 5.98, 22.55], [-1.99, 9.96, 22.55], [1.94, 11.96, 23.81], [-2.03, 11.94, 23.8], [0.09, 8.06, 25.37], [-0.08, 12.03, 25.36], [-0.36, 14.08, 26.87], [0.34, 10.08, 26.92], [-1.58, 9.43, 27.91], [1.99, 9.96, 51.05], [3.58, 6.75, 50.55], [1.19, 7.56, 48.4], [4.37, 9.15, 48.41], [1.98, 9.95, 48.5], [3.58, 6.76, 46.22], [-2.8, 11.55, 45.61], [3.58, 6.76, 43.13], [1.99, 9.95, 42.52], [4.37, 9.15, 40.36], [1.19, 7.56, 40.37], [3.58, 6.76, 40.36], [1.98, 9.95, 38.21], [3.58, 6.76, 37.6], [1.98, 9.95, 35.12], [3.58, 6.76, 34.51], [1.06, 7.57, 32.36], [4.36, 9.05, 32.31], [1.99, 9.95, 32.35], [3.11, 6.7, 30.22], [-3.46, 11.88, 29.19], [6.77, 8.37, 51.05], [0.39, 13.13, 50.55], [-2.0, 13.93, 48.4], [-6.78, 7.56, 48.41], [6.77, 8.36, 48.5], [0.39, 13.14, 46.22], [1.98, 9.95, 45.61], [0.39, 13.14, 43.13], [6.77, 8.36, 42.52], [-6.78, 7.56, 40.36], [-2.0, 13.93, 40.37], [0.39, 13.14, 40.36], [6.77, 8.35, 38.21], [0.39, 13.14, 37.6], [6.77, 8.36, 35.12], [0.39, 13.14, 34.51], [-2.0, 13.94, 32.42], [-6.69, 7.55, 32.45], [6.78, 8.26, 32.59], [0.87, 13.21, 30.21], [2.0, 9.96, 29.45], [0.39, 5.18, 51.05], [-5.98, 9.94, 50.55], [-0.41, 2.78, 48.4], [2.78, 4.37, 48.41], [0.39, 5.17, 48.5], [-5.99, 9.95, 46.22], [-4.39, 6.76, 45.61], [-5.99, 9.95, 43.13], [0.39, 5.17, 42.52], [2.78, 4.37, 40.36], [-0.41, 2.78, 40.37], [-5.99, 9.95, 40.36], [0.39, 5.17, 38.21], [-5.99, 9.95, 37.6], [0.39, 5.17, 35.12], [-5.98, 9.95, 34.51], [-0.41, 2.69, 32.5], [2.7, 4.38, 32.45], [0.31, 5.15, 32.62], [1.99, 1.99, 30.47], [-4.23, 7.75, 29.25], [-2.8, 11.56, 51.05], [-1.2, 8.35, 50.55], [-3.6, 9.15, 48.4], [-0.41, 10.75, 48.41], [-2.8, 11.54, 48.5], [-1.2, 8.35, 46.22], [0.39, 5.17, 45.61], [-1.2, 8.36, 43.13], [-2.79, 11.54, 42.52], [-0.41, 10.75, 40.36], [-3.59, 9.15, 40.37], [-1.2, 8.36, 40.36], [-2.8, 11.54, 38.21], [-1.2, 8.36, 37.6], [-2.8, 11.54, 35.12], [-1.2, 8.36, 34.51], [-3.59, 9.24, 32.5], [-0.39, 10.85, 32.3], [-2.8, 11.63, 32.6], [-1.38, 8.67, 30.21], [0.22, 4.22, 29.28], [-4.39, 6.77, 51.05], [-2.8, 3.57, 50.55], [2.78, 12.34, 48.4], [-2.0, 5.96, 48.41], [-4.39, 6.76, 48.5], [-2.8, 3.57, 46.22], [6.77, 8.36, 45.61], [-2.8, 3.58, 43.13], [-4.39, 6.76, 42.52], [-2.0, 5.97, 40.36], [2.78, 12.34, 40.37], [-2.8, 3.58, 40.36], [-4.39, 6.76, 38.21], [-2.8, 3.58, 37.6], [-4.39, 6.76, 35.12], [-2.79, 3.58, 34.51], [2.91, 12.33, 32.36], [-2.0, 5.97, 32.3], [-4.31, 6.78, 32.64], [-2.61, 3.27, 30.21], [7.44, 8.03, 29.2]], "relaxed_positions_A": [[-1.99, 5.98, 6.55], [1.99, 4.18, 6.63], [-1.99, 3.79, 6.63], [-0.0, 15.94, 8.27], [-0.0, 3.98, 8.27], [0.0, 5.97, 9.83], [-0.0, 1.99, 9.83], [-1.99, 5.98, 11.13], [-1.99, 1.99, 11.13], [1.99, 3.98, 12.44], [-1.99, 3.98, 12.44], [0.0, 0.0, 13.98], [0.0, 3.98, 13.98], [0.0, 5.98, 15.53], [0.0, 1.99, 15.53], [-1.99, 5.98, 16.84], [-1.99, 1.99, 16.84], [1.99, 3.98, 18.14], [-1.99, 3.98, 18.14], [0.0, 0.0, 19.69], [0.0, 3.98, 19.69], [0.0, 5.98, 21.24], [0.0, 1.99, 21.24], [-1.99, 5.98, 22.55], [-1.99, 1.99, 22.55], [1.97, 3.96, 23.87], [-2.0, 4.01, 23.9], [-0.0, 0.17, 25.39], [0.02, 4.2, 25.47], [0.16, 6.21, 27.12], [-0.21, 2.18, 27.07], [-2.38, 2.55, 27.9], [-5.98, 9.96, 6.55], [-1.99, 8.16, 6.63], [-5.98, 7.78, 6.63], [3.98, 11.95, 8.27], [-3.99, 7.97, 8.27], [-3.98, 9.96, 9.83], [-3.99, 5.97, 9.83], [1.99, 1.99, 11.13], [-5.98, 5.98, 11.13], [-1.99, 7.97, 12.44], [-5.98, 7.97, 12.44], [-3.98, 3.98, 13.98], [-3.98, 7.97, 13.98], [-3.98, 9.96, 15.53], [-3.98, 5.98, 15.53], [1.99, 1.99, 16.84], [-5.98, 5.98, 16.84], [-1.99, 7.97, 18.14], [-5.98, 7.97, 18.14], [-3.98, 3.98, 19.69], [-3.98, 7.97, 19.69], [-3.98, 9.96, 21.24], [-3.98, 5.98, 21.24], [1.99, 1.99, 22.55], [-5.98, 5.98, 22.55], [-1.98, 7.94, 23.9], [-5.95, 8.0, 23.87], [3.9, 11.84, 25.38], [-4.0, 7.75, 25.47], [-3.78, 9.77, 27.06], [-4.14, 5.74, 27.12], [1.6, 13.54, 27.89], [1.99, 9.96, 6.55], [5.98, 8.16, 6.63], [1.99, 7.78, 6.63], [-3.99, 11.95, 8.27], [3.98, 7.97, 8.27], [3.99, 9.96, 9.83], [3.98, 5.97, 9.83], [1.99, 9.96, 11.13], [1.99, 5.98, 11.13], [5.98, 7.97, 12.44], [1.99, 7.97, 12.44], [3.98, 3.98, 13.98], [3.98, 7.97, 13.98], [3.98, 9.96, 15.53], [3.98, 5.98, 15.53], [1.99, 9.96, 16.84], [1.99, 5.98, 16.84], [5.98, 7.97, 18.14], [1.99, 7.97, 18.14], [3.98, 3.98, 19.69], [3.98, 7.97, 19.69], [3.98, 9.96, 21.24], [3.98, 5.98, 21.24], [1.99, 9.96, 22.55], [1.99, 5.98, 22.55], [6.02, 7.99, 23.8], [2.05, 7.96, 23.83], [-3.98, 11.79, 25.39], [4.07, 7.86, 25.37], [3.68, 9.81, 26.93], [4.34, 5.81, 26.88], [2.38, 6.37, 27.89], [-1.99, 13.95, 6.55], [1.99, 12.15, 6.63], [-1.99, 11.76, 6.63], [-0.0, 7.97, 8.27], [-0.0, 11.95, 8.27], [0.0, 13.94, 9.83], [-0.0, 9.96, 9.83], [5.98, 5.98, 11.13], [-1.99, 9.96, 11.13], [1.99, 11.95, 12.44], [-1.99, 11.95, 12.44], [0.0, 7.97, 13.98], [0.0, 11.95, 13.98], [0.0, 13.95, 15.53], [0.0, 9.96, 15.53], [5.98, 5.98, 16.84], [-1.99, 9.96, 16.84], [1.99, 11.95, 18.14], [-1.99, 11.95, 18.14], [0.0, 7.97, 19.69], [0.0, 11.95, 19.69], [0.0, 13.95, 21.24], [0.0, 9.96, 21.24], [5.98, 5.98, 22.55], [-1.99, 9.96, 22.55], [1.93, 11.97, 23.83], [-2.03, 11.94, 23.8], [0.09, 8.08, 25.38], [-0.09, 12.06, 25.37], [-0.35, 14.12, 26.88], [0.3, 10.11, 26.93], [-1.6, 9.4, 27.9], [1.99, 9.96, 51.04], [3.58, 6.76, 50.54], [1.19, 7.56, 48.39], [4.37, 9.15, 48.4], [1.99, 9.95, 48.49], [3.58, 6.76, 46.21], [-2.8, 11.55, 45.6], [3.58, 6.76, 43.12], [1.99, 9.95, 42.51], [4.38, 9.16, 40.35], [1.19, 7.56, 40.36], [3.58, 6.77, 40.35], [1.98, 9.95, 38.2], [3.58, 6.77, 37.59], [1.98, 9.95, 35.11], [3.58, 6.77, 34.5], [1.07, 7.57, 32.37], [4.37, 9.06, 32.31], [1.99, 9.95, 32.34], [3.12, 6.71, 30.2], [-3.43, 11.84, 29.26], [6.77, 8.37, 51.04], [0.39, 13.13, 50.54], [-2.0, 13.94, 48.39], [-6.78, 7.56, 48.4], [6.77, 8.36, 48.49], [0.39, 13.14, 46.21], [1.98, 9.95, 45.6], [0.39, 13.14, 43.12], [6.77, 8.36, 42.51], [-6.78, 7.56, 40.35], [-2.0, 13.94, 40.36], [0.39, 13.14, 40.35], [6.77, 8.36, 38.2], [0.39, 13.14, 37.59], [6.77, 8.36, 35.11], [0.39, 13.14, 34.5], [-2.0, 13.94, 32.42], [-6.69, 7.55, 32.45], [6.78, 8.27, 32.56], [0.85, 13.19, 30.2], [1.99, 9.96, 29.45], [0.39, 5.18, 51.04], [-5.98, 9.94, 50.54], [-0.41, 2.78, 48.39], [2.78, 4.37, 48.4], [0.39, 5.17, 48.49], [-5.98, 9.95, 46.21], [-4.39, 6.77, 45.6], [-5.98, 9.95, 43.12], [0.39, 5.17, 42.51], [2.78, 4.37, 40.35], [-0.41, 2.78, 40.36], [-5.99, 9.95, 40.35], [0.39, 5.17, 38.2], [-5.98, 9.95, 37.59], [0.39, 5.17, 35.11], [-5.98, 9.95, 34.5], [-0.4, 2.7, 32.51], [2.69, 4.38, 32.45], [0.31, 5.15, 32.6], [1.99, 1.99, 30.46], [-4.22, 7.73, 29.28], [-2.8, 11.56, 51.04], [-1.2, 8.35, 50.54], [-3.59, 9.15, 48.39], [-0.41, 10.75, 48.4], [-2.8, 11.54, 48.49], [-1.2, 8.36, 46.21], [0.39, 5.17, 45.6], [-1.2, 8.36, 43.12], [-2.79, 11.55, 42.51], [-0.41, 10.75, 40.35], [-3.59, 9.15, 40.36], [-1.2, 8.36, 40.35], [-2.8, 11.54, 38.2], [-1.2, 8.36, 37.59], [-2.8, 11.55, 35.11], [-1.2, 8.36, 34.5], [-3.59, 9.24, 32.51], [-0.39, 10.85, 32.31], [-2.81, 11.63, 32.56], [-1.38, 8.67, 30.2], [0.23, 4.23, 29.29], [-4.39, 6.78, 51.04], [-2.8, 3.57, 50.54], [2.78, 12.34, 48.39], [-2.0, 5.97, 48.4], [-4.39, 6.76, 48.49], [-2.8, 3.57, 46.21], [6.77, 8.36, 45.6], [-2.8, 3.58, 43.12], [-4.39, 6.77, 42.51], [-2.0, 5.97, 40.35], [2.78, 12.34, 40.36], [-2.8, 3.58, 40.35], [-4.39, 6.76, 38.2], [-2.8, 3.58, 37.59], [-4.39, 6.76, 35.11], [-2.79, 3.58, 34.5], [2.9, 12.34, 32.37], [-2.0, 5.97, 32.3], [-4.31, 6.78, 32.61], [-2.62, 3.26, 30.2], [7.41, 8.08, 29.26]], "largest_force_eV_per_A": 0.04}, "notes_on_the_results": {"known_limit": "Our DFT code often warns that a k-mesh, which is shifted off Γ, lacks the crystal's symmetry. For 107 bulk crystals with that warning, the HSE06 gaps were within 0.1 eV of VASP's. Its effect on the slabs is untested. ", "warnings": ["InGaP₂'s bare levels, and so the dipole, are those of its partly filled plane, and may be far from a real surface's. So may the line-up, where the crystals hardly bond."]}, "run_times": ["structure search with the learned potential PET-MAD and D3 (233 atoms): 607 s on 16 vCPUs (AMD EPYC).", "r²SCAN+rVV10 potentials and edges of a bulk crystal in our DFT code, 2 runs (4 to 7 atoms): 5 to 9 s each on 16 vCPUs (AMD EPYC, Intel Xeon).", "HSE06 band edges of a bulk crystal in our DFT code, 2 runs (4 to 7 atoms): 8 s each on 16 vCPUs (AMD EPYC).", "r²SCAN+rVV10 relaxation of a slab in our DFT code, 5 runs (105 to 233 atoms): 75 to 732 s each on 16 vCPUs (AMD EPYC).", "r²SCAN+rVV10 single point of a slab in our DFT code, 5 runs (105 to 233 atoms): 63 to 855 s each on 16 vCPUs (AMD EPYC, Intel Xeon)."]}